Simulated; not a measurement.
{"title": "Electromigration barriers: the Al antisite with a vacancy in Al2Sc", "crystal": {"formula": "Al2Sc", "structure": "C15", "space group": "Fd-3m (227)", "r²SCAN conventional cell's edges in Å, and its angles": [7.557, 7.557, 7.557, 90.0, 90.0, 90.0]}, "method": "Plane-wave PAW DFT in our DFT code, in a periodic cell of 96 sites, at the perfect crystal's lattice at 0 K, with no spin–orbit coupling or zero-point energy. The learned potential PET-MAD proposed the starting structures, and gives none of the values. Structures and vibrations are r²SCAN's, without spin, with 0.25 eV of Gaussian smearing and k-points about 0.24 Å⁻¹ apart. Energies are single points on an interpolated mesh that is three times as fine, extrapolated from 0.15 eV of smearing to none, each with a search for lower electronic and magnetic states at 0.42 Å⁻¹. PBEsol and RPBE take those structures, scaled to their own volumes of the crystal. The smooth cutoff's middle is 360 eV in r²SCAN and 360 eV in the others. Each energy is corrected to zero pressure, by r²SCAN's stress and bulk modulus. The vibrations of form 2 and the saddle of hop 2 were run separately, in 6 minutes on an H100, and aren't among its listed runs.", "lab_check": "This method missed its lab check. The main method differed from the measured values of 12 energies of vacancies' formation and migration by 12% on average; 5 elements' activation energies of self-diffusion by 3% on average; 5 elements' diffusion coefficients at high temperatures by a factor of 6.9 on average (all too low); 7 tracers' activation energies in compounds by 27% on average (5 too high); and 4 tracers' diffusion coefficients in compounds by a factor of 110 on average (all too low). Those are in Al, Co, Cu, Mo, MoSi2, Ni2Si, Ni3Al, NiAl, TiAl and W, and we found no firm value for Ru, Rh or Ir. Only the compounds' tracers were outside our limits. Compounds were taken as exactly stoichiometric, though a slight excess of one element can move their energies by more than these misses.", "our_tests": "In r²SCAN, in five or six crystals of high symmetry, cells of over twice the size moved 24 single defects' formation energies by 2% on average (0.13 eV at most), and 10 vacancies' barriers by 2% (0.08 eV). One of those cells' 9 searches for an interstitial missed its lowest form, by 0.2 eV. Denser k-points moved such energies by under 1% on average, and prefactors by up to threefold. A second search, on another potential, repeated 20 of 20 defects' barriers, and VASP's single points differed on 13 by under 1% on average (0.04 eV at most). A search can still miss a lower form or route. ", "about": "As this defect travels it carries 1 Al atom with it and 2 Sc atoms the other way. A migration barrier is the highest saddle of the lowest route found on which the defect advances without end, over the lowest form that has the same atoms, which needn't lie on that route. How much it carries depends on its number too, so the activation energy adds its formation energy, with atoms taken from or given to the bulk. That is an effective energy at 300 °C, with the chemical potentials that the bulk's single defects set at the exact composition. Rates are from classical harmonic transition-state theory, with the forms in equilibrium with each other, and are poor for barriers under about 0.15 eV. All methods use r²SCAN's vibrations of all the free atoms, in which any mode under 1.0 THz counts as that, but for a saddle's unstable one. Diffusion is that of a walk on the listed hops. A hop with no prefactor of its own takes that of r²SCAN's limiting one, and a form with no vibrations of its own takes the entropy of r²SCAN's lowest. The walk's count of parallel paths can be threefold off. The temperatures stand for a working chip, an accelerated test and the hottest step in making its wiring, at zero pressure. The current's force isn't calculated here. Lengths are in Å, volumes in Å³, charges in e and moments in μB. Bader charges are rough, and are left out where the program found their basins unstable.", "search": {"about": "The potential tried hops of near atoms of either element into an empty site, and of two in a chain where one alone fell back. The defect had to stay within about 5 Å across, with at most three further misplaced atoms or empty sites. It sought no saddle over 7 eV. r²SCAN screened the likely hops by single points, and refined the lowest routes by climbing-image elastic bands.", "on the potential": {"forms": 25, "elastic bands": 41}, "in r²SCAN": {"single points": 17, "relaxations": 3, "elastic bands": 3}}, "effective formation energy of its lowest form, eV": {"r²SCAN": 3.67, "PBEsol": 3.61, "RPBE": 3.28, "spread": "0.39 eV, or 11% of their mean size"}, "binding energy of form 1 against its parts far apart (Sc vacancy and Al on Sc's site), in eV, positive if bound": {"r²SCAN": -0.07, "PBEsol": -0.07, "RPBE": -0.06}, "supercell": [[7.557, 7.557, 7.557], [-7.557, 7.557, 7.557], [-7.557, -7.557, 7.557]], "perfect crystal, in r²SCAN": {"Al": {"mean Bader charge": -0.68, "mean Bader volume": 20.5}, "Sc": {"mean Bader charge": 1.36, "mean Bader volume": 12.9}}, "forms, with energies over each method's lowest": [{"form": 1, "energy, eV": {"r²SCAN": 0.0, "PBEsol": 0.0, "RPBE": 0.0}, "in r²SCAN": {"parts": [{"part": "Sc vacancy", "neighbours": {"Sc": "1 at 3.12, 2 at 3.16, 1 at 3.20", "Al": "11 at 3.16 to 3.19, 1 at 3.20"}, "neighbours in the perfect cell": {"Al": "12 at 3.13", "Sc": "4 at 3.27"}}, {"part": "Al on Sc's site", "neighbours": {"Al": "2 at 3.05, 1 at 3.09, 2 at 3.14, 2 at 3.18, 3 at 3.20, 2 at 3.23", "Sc": "3 at 3.16, 1 at 3.23"}}], "the parts' distances from each other, from an antisite's lattice site": [5.34], "structure": {"elements, in order": "Al65Sc30", "positions": [[4.7092, 4.7083, 4.7127], [-2.8443, 10.3809, 10.3802], [-4.7329, -2.8505, 10.3745], [2.8177, 2.825, 4.7067], [0.9332, 4.7054, 8.4823], [0.9257, 2.8222, 6.5937], [-0.963, 4.7047, 6.6002], [-0.9558, 2.8223, 8.489], [4.7335, 8.5297, 8.4816], [4.7034, 6.5985, 6.5977], [-4.7141, 0.9407, 14.1803], [2.8202, 6.5897, 8.4654], [0.9631, 0.9721, 12.2542], [-6.6152, 6.6117, 17.953], [-0.9397, 0.9415, 10.3883], [-0.9623, -0.9569, 12.2617], [-2.7961, -2.8587, 4.7292], [-10.3818, 2.8518, 10.3819], [2.8276, 4.6978, 10.3526], [-4.7055, -4.6981, 4.7055], [0.9333, 0.9407, 4.7142], [-6.5979, 6.5986, 10.4104], [-0.9245, 0.9727, 2.8235], [-0.908, -0.9678, 4.737], [-2.8176, 4.7066, 12.2894], [-2.8234, 2.8238, 10.4012], [-4.7129, 4.7083, 10.4043], [-4.7068, 2.825, 12.2961], [0.903, 8.5337, 12.3039], [0.9123, 6.5921, 10.3675], [-0.9458, 8.4988, 10.3927], [-0.9388, 6.6086, 12.2779], [-2.8493, 4.7299, 4.7321], [-2.8227, 2.8801, 2.8224], [-4.7321, 4.73, 17.9636], [-4.7581, 2.8893, 4.7583], [-6.6046, -2.8254, 8.4834], [-6.5788, -4.6791, 6.5784], [-0.9268, 4.7316, 14.1614], [-8.4973, -4.6927, 8.4969], [-2.8356, 0.9417, 8.5027], [-2.8104, -0.9651, 6.6448], [-4.7468, 0.9766, 6.6539], [-4.721, -0.9485, 8.4957], [-6.6001, 4.7048, 16.077], [-6.5935, 2.8223, 14.1883], [-8.4822, 4.7053, 14.1808], [-8.489, 2.8226, 16.07], [-2.836, 8.5122, 16.0547], [-2.8299, 6.6075, 14.1715], [-4.7294, 8.4974, 14.1634], [-4.7205, 6.6079, 16.0626], [-6.6135, 4.7192, 8.5314], [-6.6337, 2.8597, 6.6336], [-0.9748, 12.2759, 14.1705], [-8.5091, 2.8538, 8.5088], [-2.8311, 8.4985, 8.4965], [-2.8389, 6.6117, 6.6151], [-12.2537, 0.9721, 14.1508], [-4.7045, 6.6001, 8.5191], [-6.6064, 0.9403, 12.2864], [-6.6147, -0.9496, 10.3868], [-8.4975, 0.9554, 10.3929], [-8.5055, -0.9492, 12.2775], [-0.0573, 0.0338, 0.0604], [1.8462, 1.8407, 1.8184], [-1.9709, 1.8276, 5.6091], [-0.0244, 3.7438, 3.7552], [1.8669, 5.6477, 5.6463], [-3.791, -3.7824, 7.5314], [-1.8884, -1.9073, 9.4433], [-0.0151, -0.0038, 7.5399], [1.8894, 1.8859, 9.421], [3.7921, 3.8096, 7.5585], [-1.897, -1.7786, 1.8965], [-7.5449, 0.0063, 7.5444], [-5.6663, 1.8844, 9.4697], [-3.8042, 3.7882, 7.5548], [-1.8862, 5.6495, 9.4452], [0.0173, 7.5534, 7.5722], [1.9483, 9.3847, 9.5284], [-3.7589, -0.0122, 11.3552], [-1.8188, 1.8405, 13.2672], [0.0258, 3.775, 11.3478], [-5.5846, -1.7988, 5.5846], [-11.3533, 0.0124, 11.3538], [-9.4206, 1.8864, 13.2246], [-7.5583, 3.8095, 11.3216], [-5.6464, 5.6479, 13.2469], [-3.7984, 7.545, 11.3156], [-1.9133, 9.4416, 13.2232], [0.002, 11.3448, 11.361], [-5.743, 5.7504, 5.7424], [-3.7552, 3.7441, 15.1384], [-9.4462, -1.8635, 9.4464]]}}}, {"form": 2, "energy, eV": {"r²SCAN": 0.05, "PBEsol": 0.02, "RPBE": 0.04}, "in r²SCAN": {"parts": ["Sc vacancy", "Al on Sc's site"], "the parts' distances from each other, from an antisite's lattice site": [3.27], "its vibrations' entropy over form 1's, with thermal expansion, in k": 0.0, "its share of these defects at 300 °C": 0.11}}, {"form": 3, "energy, eV": {"r²SCAN": 0.69, "PBEsol": 0.39, "RPBE": 0.53}, "in r²SCAN": {"parts": ["Al vacancy", "Al on Sc's site", "Al on Sc's site"], "the parts' distances from each other, from an antisite's lattice site": [3.13, 3.13, 5.34]}}], "hops, with energies likewise": [{"hop": 1, "from form": 2, "to form": 2, "moves": ["Al goes 3.49 Å along about ⟨111⟩, from Sc's site to Sc's site"], "saddle, eV": {"r²SCAN": 0.5, "PBEsol": 0.52, "RPBE": 0.46}}, {"hop": 2, "from form": 1, "to form": 2, "moves": ["Sc goes 3.08 Å along about ⟨-111⟩, from Sc's site to Sc's site"], "saddle, eV": {"r²SCAN": 1.13, "PBEsol": 1.06, "RPBE": 0.99}, "r²SCAN Vineyard prefactor from form 1, THz": 3.3}, {"hop": 3, "from form": 1, "to form": 3, "moves": ["Al goes 3.11 Å, from Al's site to Sc's site"], "saddle, eV": {"r²SCAN": 1.26, "PBEsol": 1.02, "RPBE": 1.03}, "r²SCAN Vineyard prefactor from form 1, THz": 20.0}], "directions": {"in any direction": {"the hops in one period of r²SCAN's route, each in some orientation and sense": [3, 3, 2, 1, 2, 3, 3, 2, 1, 2], "limiting hop": {"r²SCAN": 3, "PBEsol": 2, "RPBE": 3}, "migration barrier, eV": {"r²SCAN": 1.26, "PBEsol": 1.06, "RPBE": 1.03, "spread": "0.22 eV, or 20% of their mean size"}, "activation energy, with its formation, eV": {"r²SCAN": 4.93, "PBEsol": 4.67, "RPBE": 4.31, "spread": "0.62 eV, or 13% of their mean size"}, "r²SCAN migration volume": 1.2, "rates": {"r²SCAN unstable mode, i THz": 3.6, "r²SCAN Vineyard prefactor from form 1, in the fixed cell, THz": 20.0, "prefactor with thermal expansion, as used, THz": 27.0, "prefactor in a method with another limiting hop or lowest form, from r²SCAN's vibrations of those, with thermal expansion, as used, THz": {"PBEsol": 12.0}, "log10 of the passages over one such saddle each way, per second, over the number of defects in the lowest form": {"100 °C": {"r²SCAN": -3.6, "PBEsol": -1.3, "RPBE": -0.5, "spread": 3.1}, "300 °C": {"r²SCAN": 2.4, "PBEsol": 3.7, "RPBE": 4.3, "spread": 1.9}, "400 °C": {"r²SCAN": 4.0, "PBEsol": 5.1, "RPBE": 5.7, "spread": 1.7}}}, "log10 of the defect's own diffusion coefficient at 300 °C, in cm²/s": {"r²SCAN": -13.7, "PBEsol": -12.6, "RPBE": -12.1}, "limiting saddle, in r²SCAN": {"moving atoms": [{"element": "Al", "off the straight line": 0.05, "neighbours": {"Al": "3 at 2.56", "Sc": "1 at 2.82, 1 at 2.86"}}], "structure": {"elements, in order": "Al65Sc30", "positions": [[4.6928, 4.7455, 4.752], [-2.8478, 10.3942, 10.3924], [-4.736, -2.8481, 10.3822], [2.8149, 2.8295, 4.7104], [0.9174, 4.6911, 8.4991], [0.9206, 2.82, 6.5918], [-0.9673, 4.7002, 6.6005], [-0.9658, 2.8116, 8.4806], [4.2075, 8.0407, 9.9054], [4.7876, 6.6838, 6.7034], [-4.6331, 0.9967, 14.2882], [2.7747, 6.5409, 8.4006], [0.9639, 0.97, 12.2552], [-6.6244, 6.618, 17.9532], [-0.9426, 0.9425, 10.392], [-0.9568, -0.9552, 12.2687], [-2.796, -2.8503, 4.719], [-10.3764, 2.8453, 10.383], [2.8325, 4.7028, 10.354], [-4.7029, -4.7005, 4.7023], [0.9271, 0.9381, 4.7105], [-6.5786, 6.5732, 10.4261], [-0.8591, 0.9618, 2.7637], [-0.9071, -0.9762, 4.7326], [-2.8173, 4.7111, 12.2894], [-2.8214, 2.8211, 10.4042], [-4.7066, 4.6957, 10.4067], [-4.6989, 2.8245, 12.313], [0.9115, 8.5333, 12.2936], [0.9246, 6.6057, 10.367], [-0.9578, 8.5003, 10.3956], [-0.9354, 6.6093, 12.2755], [-2.8514, 4.7234, 4.7292], [-2.8119, 2.95, 2.77], [-4.7463, 4.7445, 17.9652], [-4.7639, 2.8805, 4.7442], [-6.632, -2.8532, 8.5001], [-6.5787, -4.6708, 6.5676], [-0.931, 4.7251, 14.1558], [-8.5556, -4.7578, 8.4466], [-2.8422, 0.9341, 8.5075], [-2.8125, -0.9673, 6.6428], [-4.748, 0.9744, 6.6524], [-4.7312, -0.9578, 8.4949], [-6.6159, 4.7255, 16.0701], [-6.5927, 2.8244, 14.1948], [-8.4875, 4.7061, 14.1756], [-8.5092, 2.8351, 16.0688], [-2.8324, 8.5084, 16.0609], [-2.8298, 6.6117, 14.17], [-4.7307, 8.5031, 14.1665], [-4.7267, 6.6196, 16.0637], [-6.5964, 4.7017, 8.527], [-6.6278, 2.8534, 6.6278], [-0.9651, 12.2644, 14.1692], [-8.4959, 2.8378, 8.5097], [-2.8433, 8.5012, 8.5032], [-2.8413, 6.6103, 6.6189], [-12.2585, 0.9697, 14.1512], [-4.7021, 6.5916, 8.5214], [-6.5664, 0.9184, 12.3265], [-6.6108, -0.9532, 10.3961], [-8.4817, 0.9541, 10.4064], [-8.5023, -0.9507, 12.2821], [-0.043, -0.0171, -0.0388], [1.8355, 1.8299, 1.8066], [-1.975, 1.8202, 5.5938], [-0.0186, 3.745, 3.7511], [1.865, 5.6459, 5.6507], [-3.7902, -3.7826, 7.5325], [-1.9003, -1.8988, 9.4466], [-0.022, -0.0049, 7.5392], [1.8881, 1.8826, 9.4237], [3.7943, 3.8004, 7.558], [-1.8161, -1.883, 1.8817], [-7.5437, 0.0052, 7.5454], [-5.6569, 1.8715, 9.4757], [-3.8045, 3.779, 7.5511], [-1.8895, 5.6464, 9.4507], [0.0032, 7.5496, 7.5693], [1.8216, 9.4797, 9.4997], [-3.7507, -0.0058, 11.3834], [-1.809, 1.8611, 13.2326], [0.0302, 3.7807, 11.3443], [-5.5852, -1.7999, 5.5824], [-11.3516, 0.0107, 11.3548], [-9.42, 1.8819, 13.2255], [-7.5438, 3.7939, 11.3373], [-5.6439, 5.6533, 13.25], [-3.8011, 7.5493, 11.3151], [-1.9172, 9.438, 13.2244], [-0.0116, 11.3574, 11.3728], [-5.7331, 5.7437, 5.7402], [-3.7757, 3.811, 15.1218], [-9.4472, -1.8582, 9.4451]]}}}}, "for reference, copper's vacancy, calculated alike": {"migration barrier, eV": {"r²SCAN": 0.81, "PBEsol": 0.82, "RPBE": 0.69}, "activation energy, with its formation, eV": {"r²SCAN": 1.96, "PBEsol": 2.07, "RPBE": 1.68}}, "run_times": ["r²SCAN relaxation of the crystal, and its stresses in each functional, in our DFT code (6 atoms): 34 s on 16 vCPUs (AMD EPYC).", "r²SCAN relaxation in our DFT code (96 atoms): 10 s on 16 vCPUs (AMD EPYC).", "r²SCAN single point, with a search for lower electronic states, in our DFT code (96 atoms): 374 s on 16 vCPUs (AMD EPYC).", "PBEsol single point, with a search for lower electronic states, in our DFT code (96 atoms): 91 s on 16 vCPUs (Intel Xeon).", "RPBE single point, with a search for lower electronic states, in our DFT code (96 atoms): 99 s on 16 vCPUs (AMD EPYC).", "r²SCAN vibrations in our DFT code, 4 runs (95 to 96 atoms): 9 to 312 s each on one H200.", "search for forms and paths on a learned potential (95 atoms): 544 s on 16 vCPUs (AMD EPYC).", "r²SCAN single points on proposed structures in our DFT code, 3 runs (95 atoms): 124 to 136 s each on 16 vCPUs (AMD EPYC).", "r²SCAN relaxation in our DFT code, 3 runs (95 atoms): 7 s each on one H200.", "r²SCAN climbing-image elastic band in our DFT code, 3 runs (95 atoms): 13 to 23 s each on one H200.", "r²SCAN single point, with a search for lower electronic states, in our DFT code, 6 runs (95 atoms): 22 to 27 s each on one H200.", "PBEsol single point, with a search for lower electronic states, in our DFT code, 6 runs (95 atoms): 11 to 13 s each on one H200.", "RPBE single point, with a search for lower electronic states, in our DFT code, 6 runs (95 atoms): 11 s each on one H200."]}